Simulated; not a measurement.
{"formula": "InPo", "space_group": "R3m", "property": "orbital make-up of the electronic states", "method": {"name": "r²SCAN+rVV10, with Löwdin's projections of the states", "program": "our DFT code", "known_error": "In our tests on 61 crystals, our DFT code and VASP agreed within 0.05 eV on a centre and 1 point on a share nine times in ten, but another choice of orbitals often changes a share by 10 to 60% of itself, and typically moves a centre by 0.1 eV, or by 0.3 for an early metal's d and 0.7 for a metal's p."}, "notes": ["Our DFT code projects the states on free atoms' orbitals, made orthogonal by Löwdin's method, and our own script averages over energy, so counts and shares are approximate.", "A shell's centre is the mean energy of the middle 80% of its filled states, over all its element's atoms, and its marks are the means around their 10% and 90% points. Its count includes its share of the bonds, so a formally empty shell has one too.", "Energies are from the Fermi level, and states are counted down to −17 eV. A shell may have gaps between its marks, so its centre is a mean and needn't be a level. Weight in a distant band can pull a mark far out, and the centre too.", "Densities of states are of both spins, and are converged to about 5%, except beside narrow peaks and in dips. Those at the Fermi level are averaged over about 0.1 eV, so beside a steep edge they take in its tail.", "The rest of the states lies in shells that aren't named, such as most elements' outer s, or in no orbital, as between the atoms.", "These states are calculated without spin–orbit coupling, which would split In 5p and Po 6p.", "The remaining notes are on the crystal's structure and ground state.", "Nearly all the compounds of Po from which the hull is built are copies of like elements' compounds, so a missing competing phase is likelier than usual."], "caution": "The crystal's structure or ground state is in some doubt; see the notes after the results.", "structure": {"cell": {"a": 4.43, "c": 26.796}, "sites": [["In", "3a", 0, 0, 0], ["In", "3a", 0, 0, 0.1038], ["Po", "3a", 0, 0, 0.2796], ["Po", "3a", 0, 0, 0.491]], "relaxed_in": "r²SCAN+rVV10", "starting_structure": "a guess, made by putting other elements into another crystal's structure, with its cell estimated from like compounds, by learned potentials and a fit to DFT's volumes"}, "values": {"filled_shells": {"In 5s": {"electrons_per_atom": 1.2, "centre_eV": -5.94, "lower_mark_eV": -8.6, "upper_mark_eV": -3.3}, "In 5p": {"electrons_per_atom": 1.8, "centre_eV": -3.64, "lower_mark_eV": -11.8, "upper_mark_eV": -1.5}, "Po 6p": {"electrons_per_atom": 4.2, "centre_eV": -2.74, "lower_mark_eV": -5.6, "upper_mark_eV": -1.4}}, "states_at_the_fermi_level_per_eV_per_atom": 0.003, "mean_states_per_eV_per_atom_in_ranges_from_the_fermi_level": {"−1.5 to 0 eV": 0.25, "−0.3 to 0 eV": 0.027, "0 to 0.3 eV": 0.001, "0 to 1.5 eV": 0.28}, "shares_at_the_fermi_level_percent": {"Po 6p": 62, "In 5p": 28, "In 5s": 4, "the rest": 5}, "states_at_the_fermi_level_per_eV_per_atom_of_its_element": {"In 5s": 0.0, "In 5p": 0.002, "Po 6p": 0.003}}, "ground_state": {"method": "r²SCAN+rVV10", "program": "our DFT code", "energy_above_hull_meV_per_atom": 0, "magnetic_order": "none"}, "notes_on_the_results": {"notes": ["Within 1.5 eV of the Fermi level the density of states, per eV and atom and averaged over about 0.1 eV, is highest (0.91) at +1.40 eV. Unaveraged, it is under 0.002, as in a gap or a very light band, from about −0.07 to +0.17 eV.", "The remaining notes are on the crystal's structure and ground state.", "The ground state's bands, in r²SCAN+rVV10, touch or overlap only slightly, and that functional can close a real gap."]}, "run_times": {"this_property": ["Our DFT code, r²SCAN+rVV10 single point with density of states (4 atoms, 8×8×8 k-mesh, 17×17×17 k-mesh for the density of states): 31 s on 16 vCPUs (Intel Xeon)."]}}